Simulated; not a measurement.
{"series": "added HX (1.7 per nm², or 2/9 for each (1×1) cell of the unreconstructed face), on a rearranged form of hydroxylated hexagonal La₂O₃(0001), with OH", "what_changes": "the halogen X", "about": "These values are gathered from the members' own records, and the series may have further members that aren't given here. A pair of members is compared in the methods that have both. The methods disagree on it if two put it in opposite orders, each by more than any stated margin, and it's otherwise too close to tell if one is within that margin. Signs are counted likewise. A percentage is null where the mean size is within the margin. Agreement between methods doesn't show that they're right.", "quantities": [{"quantity": "the mean energy of HX(g) → HX(surface, split or whole), in eV", "methods_and_checks": ["r²SCAN+rVV10, on the lowest structures that a search on learned potentials and DFT's relaxations found. A mean or a change counts from the starting surface. RPBE, rev-vdW-DF2 and HSE06 are single points on the r²SCAN+rVV10 structures and lattice, and of those only rev-vdW-DF2 has dispersion. The cell keeps the untreated lattice, so a modified layer can be strained. Energies have no zero-point, thermal or spin–orbit terms, and none is a barrier. These values haven't been checked against measurements. The starting surface is a rearranged form, which a search with nothing added found below the surface as it was first made."], "members": [{"member": "F", "note": "Back bonds broken in the cell: 12 (2 of them to the starting surface's bridging OH, NHₓ or F). Added atoms that lie beneath a neighbour, other than H on N, O or a halogen: 1. Atoms other than H, N, O, S and halogens that lie over 1.2 Å from the starting places that they best match: 1 La (up to 1.2 Å). Still whole: 0 of the 2 HF. New bonds among the surface's own atoms: 7 La–O. These changes count from a shifted, turned or mirrored copy of the starting surface, which is nearer to this structure. New bonds to the starting surface's terminal groups aren't counted, though those can take part.", "r²SCAN+rVV10": -2.11, "RPBE": -1.55, "rev-vdW-DF2": -1.9, "HSE06": -1.82}, {"member": "Cl", "note": "Back bonds broken in the cell: 6 (1 of them to the starting surface's bridging OH, NHₓ or F). Added atoms that lie beneath a neighbour, other than H on N, O or a halogen: 0. Still whole: 0 of the 2 HCl. New bonds among the surface's own atoms: 7 La–O.", "r²SCAN+rVV10": -2.37, "RPBE": -1.63, "rev-vdW-DF2": -2.13, "HSE06": -2.1}], "agreement": {"margin": 0.03, "all methods": {"on_each_member's_sign": {"agree": 2, "disagree": 0}, "on_each_pair's_order": {"agree": 1, "disagree": 0}}, "RPBE against r²SCAN+rVV10": {"on_each_member's_sign": {"agree": 2, "disagree": 0}, "on_each_pair's_order": {"agree": 1, "disagree": 0}, "mean_difference": 0.65, "mean_absolute_difference_as_percent_of_the_mean_size": 29.0, "mean_absolute_difference_in_changes_between_members_as_percent_of_their_mean_size": 69.2}, "rev-vdW-DF2 against r²SCAN+rVV10": {"on_each_member's_sign": {"agree": 2, "disagree": 0}, "on_each_pair's_order": {"agree": 1, "disagree": 0}, "mean_difference": 0.225, "mean_absolute_difference_as_percent_of_the_mean_size": 10.0, "mean_absolute_difference_in_changes_between_members_as_percent_of_their_mean_size": 11.5}, "HSE06 against r²SCAN+rVV10": {"on_each_member's_sign": {"agree": 2, "disagree": 0}, "on_each_pair's_order": {"agree": 1, "disagree": 0}, "mean_difference": 0.28, "mean_absolute_difference_as_percent_of_the_mean_size": 12.5, "mean_absolute_difference_in_changes_between_members_as_percent_of_their_mean_size": 7.7}}}, {"quantity": "the rise of the vacuum level over the slab's inside, in eV", "methods_and_checks": ["r²SCAN+rVV10, on the lowest structures that a search on learned potentials and DFT's relaxations found. A mean or a change counts from the starting surface. RPBE, rev-vdW-DF2 and HSE06 are single points on the r²SCAN+rVV10 structures and lattice, and of those only rev-vdW-DF2 has dispersion. The cell keeps the untreated lattice, so a modified layer can be strained. Energies have no zero-point, thermal or spin–orbit terms, and none is a barrier. These values haven't been checked against measurements. The starting surface is a rearranged form, which a search with nothing added found below the surface as it was first made. A rebuilt layer's shift of levels depends on the structure that its search ended in, which all the methods share. In 76 such layers a second search moved it by a mean 22% (0.24 eV) in r²SCAN+rVV10, and by up to 2 eV, with a change of sign. It moved 78 plain overlayers' shifts by a mean 4%, and seven of those by 0.05 to 0.5 eV."], "members": [{"member": "F", "r²SCAN+rVV10": 0.01, "RPBE": 0.03, "rev-vdW-DF2": 0.03, "HSE06": 0.0}, {"member": "Cl", "r²SCAN+rVV10": 1.06, "RPBE": 1.06, "rev-vdW-DF2": 1.03, "HSE06": 1.06}], "agreement": {"margin": 0.03, "all methods": {"on_each_member's_sign": {"agree": 1, "disagree": 0, "too_close_to_tell": 1}, "on_each_pair's_order": {"agree": 1, "disagree": 0}}, "RPBE against r²SCAN+rVV10": {"on_each_member's_sign": {"agree": 1, "disagree": 0, "too_close_to_tell": 1}, "on_each_pair's_order": {"agree": 1, "disagree": 0}, "mean_difference": 0.01, "mean_absolute_difference_as_percent_of_the_mean_size": 1.9, "mean_absolute_difference_in_changes_between_members_as_percent_of_their_mean_size": 1.9}, "rev-vdW-DF2 against r²SCAN+rVV10": {"on_each_member's_sign": {"agree": 1, "disagree": 0, "too_close_to_tell": 1}, "on_each_pair's_order": {"agree": 1, "disagree": 0}, "mean_difference": -0.005, "mean_absolute_difference_as_percent_of_the_mean_size": 4.7, "mean_absolute_difference_in_changes_between_members_as_percent_of_their_mean_size": 4.8}, "HSE06 against r²SCAN+rVV10": {"on_each_member's_sign": {"agree": 1, "disagree": 0, "too_close_to_tell": 1}, "on_each_pair's_order": {"agree": 1, "disagree": 0}, "mean_difference": -0.005, "mean_absolute_difference_as_percent_of_the_mean_size": 0.9, "mean_absolute_difference_in_changes_between_members_as_percent_of_their_mean_size": 1.0}}}, {"quantity": "the energy to take off H₂O(g), in eV", "methods_and_checks": ["r²SCAN+rVV10. Each value is one local removal from the lowest structure that a search found, with ligands from within 5 Å. What stays behind was only relaxed, so a value is an upper bound, and can jump by several eV between members with the atom that was within reach and how well its hole heals. All the methods share those structures, so their agreement doesn't make such a jump a trend in etching. None has been checked against a measurement. RPBE, rev-vdW-DF2 and HSE06 are single points on the r²SCAN+rVV10 structures and lattice, and of those only rev-vdW-DF2 has dispersion. The cell keeps the untreated lattice, so a modified layer can be strained. Energies have no zero-point, thermal or spin–orbit terms, and none is a barrier."], "members": [{"member": "F", "note": "Bonds cut: 3 La–O and 1 O–H. It had 1 of its 2 ligands, and took 1 from other atoms. With the rest in its lowest known form it would be 1.39 eV in r²SCAN+rVV10.", "r²SCAN+rVV10": 1.81, "RPBE": 1.11, "rev-vdW-DF2": 1.6, "HSE06": 1.51}, {"member": "Cl", "note": "Bonds cut: 4 La–O, 3 La–H and 1 O–H. It had 1 of its 2 ligands, and took 1 from other atoms.", "r²SCAN+rVV10": 1.75, "RPBE": 0.91, "rev-vdW-DF2": 1.55, "HSE06": 1.34}], "agreement": {"margin": 0.03, "all methods": {"on_each_member's_sign": {"agree": 2, "disagree": 0}, "on_each_pair's_order": {"agree": 1, "disagree": 0}}, "RPBE against r²SCAN+rVV10": {"on_each_member's_sign": {"agree": 2, "disagree": 0}, "on_each_pair's_order": {"agree": 1, "disagree": 0}, "mean_difference": -0.77, "mean_absolute_difference_as_percent_of_the_mean_size": 43.3, "mean_absolute_difference_in_changes_between_members_as_percent_of_their_mean_size": 233.3}, "rev-vdW-DF2 against r²SCAN+rVV10": {"on_each_member's_sign": {"agree": 2, "disagree": 0}, "on_each_pair's_order": {"agree": 1, "disagree": 0}, "mean_difference": -0.205, "mean_absolute_difference_as_percent_of_the_mean_size": 11.5, "mean_absolute_difference_in_changes_between_members_as_percent_of_their_mean_size": 16.7}, "HSE06 against r²SCAN+rVV10": {"on_each_member's_sign": {"agree": 2, "disagree": 0}, "on_each_pair's_order": {"agree": 1, "disagree": 0}, "mean_difference": -0.355, "mean_absolute_difference_as_percent_of_the_mean_size": 19.9, "mean_absolute_difference_in_changes_between_members_as_percent_of_their_mean_size": 183.3}}}]}